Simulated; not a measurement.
{"formula": "Ac2TeS2", "space_group": "P-3m1", "property": "effective masses", "method": {"name": "r²SCAN+rVV10 without spin–orbit coupling or phonons, as the bare bands' conductivity masses, averaged over each edge's carriers at 300 K", "program": "The DFT code and BoltzTraP2 26.3.1", "known_error": "In our tests against HSE06 with spin–orbit coupling, r²SCAN's mean masses were 8% off for the electrons of 12 semiconductors and 13% off for the holes of nine, which were mostly too light."}, "notes": ["A carrier's mass is the harmonic mean over directions.", "The distance to the next band is the least at one k-point, among the states within 0.1 eV of the edge.", "Spin–orbit coupling on its heavy atoms can change the masses markedly.", "The remaining notes are on the crystal's structure and ground state.", "The gap in r²SCAN+rVV10 is typically 20 to 30% too narrow, by our tests."], "caution": "Some of these results are doubtful; see the notes after them.", "values": {"electron_mass_mₑ": 0.61, "electron_masses_by_direction_mₑ": {"in the ab plane": 0.57, "along c": 0.71}, "electron_density_of_states_mass_mₑ": 0.99, "effective_density_of_conduction_states_at_300_K_per_cm3": 2.5e+19, "conduction_bottom_at": "K", "distance_to_the_next_conduction_band_eV": 1.09, "hole_mass_mₑ": 0.78, "hole_masses_by_direction_mₑ": {"in the ab plane": 1.0, "along c": 0.54}, "hole_density_of_states_mass_mₑ": 0.75, "effective_density_of_valence_states_at_300_K_per_cm3": 1.6e+19, "valence_top_at": "Γ", "distance_to_the_next_valence_band_eV": 0.22}, "structure": {"cell": {"a": 4.884, "c": 8.012}, "sites": [["Ac", "2d", "1/3", "2/3", 0.2645], ["Te", "1a", 0, 0, 0], ["S", "2d", "1/3", "2/3", 0.6368]], "relaxed_in": "r²SCAN+rVV10", "starting_structure": "a guess, made by putting other elements into another crystal's structure, and relaxing or resizing it with learned potentials"}, "ground_state": {"method": "r²SCAN+rVV10", "program": "dft", "energy_above_hull_meV_per_atom": 0, "magnetic_order": "none"}, "notes_on_the_results": {"notes": ["HSE06 puts the conduction bottom at M, so the electrons' masses may differ from these."]}, "run_times": {"this_property": ["r²SCAN+rVV10 single point with band energies, 2 runs (5 atoms, 75 k-points): 11 s (bands at 3 k-points) and 18 s (bands at 44 k-points) on 4 vCPUs (Intel Xeon).", "r²SCAN+rVV10 single point with band energies, 4 runs (5 atoms, 75 k-points): from 11 s (bands at 254 k-points) to 13 s (bands at 320 k-points) on 16 vCPUs (Intel Xeon), summing to 48 s.", "BoltzTraP2, band interpolation and Boltzmann transport (5 atoms, 4 bands, 524 irreducible k-points): 25 s on 4 vCPUs (AMD EPYC).", "Together these used 16 vCPU-minutes."]}}